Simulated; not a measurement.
{"subject": "Segregation of C to the Σ3 (112)[1-10] symmetric tilt boundary of Ir (fcc)", "series": ["Guests at the Σ3 (112)[1-10] symmetric tilt boundary of Ir (fcc), in which the guest changes", "C at the grain boundaries of Ir (fcc), in which the boundary changes", "C at the Σ3 (112)[1-10] symmetric tilt boundary of fcc metals, in which the host changes"], "method": "Plane-wave PAW r²SCAN, at a cutoff of 570 eV, with no spin–orbit coupling, zero-point energy or entropy. The periodic cell has 128 sites and one guest for every 0.72 nm² of the boundary, 8.6 Å from its images. Its size is fixed, and its second boundary, whose atoms are held, is 12.8 Å away. The learned potential PET-MAD proposed forms at the boundary from 53 starts. r²SCAN relaxed 6 of those forms, mostly the likeliest to be lowest. The perfect crystal, in a cell of 108 sites, was searched likewise. The starts had the guest both on sites and in holes, and an atom that it replaces goes to the perfect crystal. A guest beside a vacancy wasn't tried, and a large one may lie lower there. Relaxations ran to 0.015 eV/Å, looser than the program's default, on 5 k-points with a Gaussian smearing of 0.25 eV. Each energy is a single point on 31 k-points, at a smearing of 0.15 eV, with a search for lower electronic states, extrapolated to no smearing. In those the program solves a few k-points and interpolates to the rest, which isn't its default, and the search's trials take a coarser mesh. The other cells' meshes are about as dense. The other methods are such single points on r²SCAN's lowest structures, scaled to their own volume of Ir: PBEsol (390 eV, lengths × 0.9959) and RPBE (390 eV, lengths × 1.011). Neighbours are an element's atoms up to 1.25 times as far as its nearest. A segregation energy is a form's energy less that of the guest's lowest form in the perfect crystal, so a negative one means that the boundary binds it. Whether the guest would dissolve or precipitate isn't tested.", "known_errors": "In our tests on 14 cases in metals, twice the area moved the lowest segregation energy by 0.04 eV on average (6% of the mean size, and at most 0.20 eV), and the change in the work of separation by 0.05 eV on average (5% of the mean size, and at most 0.39 eV). Harder searches on other potentials found a form over 0.05 eV lower, in the bulk or at the boundary, in none of 40 random cases, and on the faces in 1 of 40.", "lab_check": "This sort missed its lab check, of segregation energies in metals. Differences between guests' enthalpies in one metal were off by 0.43 eV, or 139% of their measured size. The median of three of our higher-energy boundaries stood for a polycrystal. Ours is the lowest site's energy at 0 K, while a measurement is made hot, and averages over many sites.", "clean_boundary": {"method": "r²SCAN", "crystal": "fcc", "sigma": 3, "disorientation_deg": 60.0, "energy_J_m2": 0.97, "excess_volume_A": 0.23, "work_of_separation_J_m2": 4.98, "roomiest_hole_radius_A": 2.07, "roomiest_hole_radius_in_the_bulk_A": 1.92, "repeat_in_coincidence_cells": 1, "found_by": "A search of 2,336 trials on interatomic potentials, ranked by the learned PET-MAD, varied the grains' slide, the boundary's number of atoms and its repeat, at the crystal's composition. r²SCAN relaxed the lowest candidates, and this is the lowest of those that ended soundly, or the simplest that ties with it."}, "in_the_perfect_crystal": [{"form": "interstitial", "r²SCAN": {"nearest_site_of_the_clean_cell_A": 1.92, "guest_to_neighbours_A": {"Ir": [2.03, 2.03, 2.03, 2.03, 2.03, 2.03]}, "guest_Voronoi_volume_A3": 8.4, "largest_move_of_the_host_A": 0.11, "guest_Bader_charge_e": -0.67}}, {"form": "off its site, with one Ir site left empty 1.9 Å away", "r²SCAN": {"site_without_the_guest": {"neighbours": "12 Ir at a mean 2.72 Å", "Voronoi_volume_A3": 14.2}, "guest_off_that_site_A": 1.86, "guest_to_neighbours_A": {"Ir": [1.99, 1.99, 1.99, 1.99, 2.05]}, "guest_Voronoi_volume_A3": 11.3, "largest_move_of_the_host_A": 0.08, "guest_Bader_charge_e": -0.59, "above_the_lowest_eV": 0.56}}], "at_the_boundary": [{"form": "interstitial, 0.4 Å from the plane", "such_places_per_nm2": 11.05, "r²SCAN": {"nearest_site_of_the_clean_cell_A": 2.0, "guest_to_neighbours_A": {"Ir": [2.03, 2.08, 2.08, 2.08, 2.08]}, "guest_Voronoi_volume_A3": 9.5, "largest_move_of_the_host_A": 0.1, "guest_Bader_charge_e": -0.57, "segregation_energy_eV": -1.06}}, {"form": "interstitial, 0.2 Å from the plane", "such_places_per_nm2": 11.05, "r²SCAN": {"nearest_site_of_the_clean_cell_A": 1.65, "guest_to_neighbours_A": {"Ir": [1.94, 2.0, 2.01, 2.1, 2.11]}, "guest_Voronoi_volume_A3": 10.6, "largest_move_of_the_host_A": 0.34, "guest_Bader_charge_e": -0.57, "segregation_energy_eV": -0.96}}, {"form": "interstitial, 0.7 Å from the plane", "such_places_per_nm2": 11.05, "r²SCAN": {"nearest_site_of_the_clean_cell_A": 1.99, "guest_to_neighbours_A": {"Ir": [2.03, 2.04, 2.04, 2.09, 2.09]}, "guest_Voronoi_volume_A3": 9.6, "largest_move_of_the_host_A": 0.11, "guest_Bader_charge_e": -0.56, "segregation_energy_eV": -0.93}}, {"form": "interstitial, 1.3 Å from the plane", "such_places_per_nm2": 11.05, "r²SCAN": {"nearest_site_of_the_clean_cell_A": 1.86, "guest_to_neighbours_A": {"Ir": [1.99, 1.99, 2.01, 2.01, 2.01]}, "guest_Voronoi_volume_A3": 9.5, "largest_move_of_the_host_A": 0.15, "guest_Bader_charge_e": -0.59, "segregation_energy_eV": -0.91}}, {"form": "interstitial, 2.9 Å from the plane", "such_places_per_nm2": 11.05, "r²SCAN": {"nearest_site_of_the_clean_cell_A": 1.85, "guest_to_neighbours_A": {"Ir": [2.0, 2.03, 2.03, 2.03, 2.08, 2.08]}, "guest_Voronoi_volume_A3": 8.5, "largest_move_of_the_host_A": 0.16, "guest_Bader_charge_e": -0.64, "segregation_energy_eV": -0.42}}, {"form": "off its site, on the plane, with one Ir site left empty 1.5 Å away", "such_places_per_nm2": 11.05, "r²SCAN": {"site_without_the_guest": {"neighbours": "10 Ir at a mean 2.69 Å", "Voronoi_volume_A3": 15.2}, "guest_off_that_site_A": 1.5, "guest_to_neighbours_A": {"Ir": [1.93, 1.98, 1.98, 2.08]}, "guest_Voronoi_volume_A3": 13.3, "largest_move_of_the_host_A": 0.13, "guest_Bader_charge_e": -0.47, "segregation_energy_eV": -0.37}}], "lowest_form": {"segregation_energy_eV": {"r²SCAN": -1.06, "PBEsol": -1.12, "RPBE": -0.92}, "agreement": "The methods agree on the sign. In r²SCAN, PBEsol and RPBE the boundary binds the guest. They span 0.20 eV, or 18% of the largest."}, "cohesion": {"method": "The cell is parted at the weakest cut that was found for the clean boundary (others may be as weak) by 13 Å of vacuum, with a dipole correction, and relaxed. The change in the work of separation is the guest's energy on the faces less that in its lowest form at the boundary (Rice and Wang's measure), so a positive one strengthens it and a negative one embrittles it. This is ideal brittle parting, with no plasticity, and it matters only as far as the guest gathers there. r²SCAN relaxed 3 of the potential's forms on the faces.", "lab_check": "This sort passed its lab check, of the sign of a guest's effect on cohesion in metals. Most of those measurements are loose, and the size of the change is unchecked.", "with_the_guest_in_its_lowest_form_on_or_just_under_either_face": {"form": "added, 0.8 Å beyond the outermost plane of a face", "r²SCAN": {"guest_to_neighbours_A": {"Ir": [1.91, 1.91, 1.96]}, "largest_move_of_the_host_A": 0.19, "guest_Bader_charge_e": -0.52, "change_in_work_function_eV": 0.18, "segregation_energy_eV": -2.57}, "change_in_work_of_separation_eV_per_guest": {"r²SCAN": -1.51, "PBEsol": -1.26, "RPBE": -1.4}, "at_this_coverage": {"r²SCAN": {"J_m2": -0.33, "percent_of_the_clean_work": -6.7}}, "agreement": "The methods agree on the sign. In r²SCAN, PBEsol and RPBE it lowers the work of separation of the boundary. They span 0.25 eV, or 17% of the largest."}, "with_the_guest_left_where_that_cut_finds_it": "the same form"}, "structure": {"about": "The lowest form at the boundary, relaxed in r²SCAN, in Å, from the guest outwards. The boundary is normal to z.", "cell": [[5.438, 6.66, 0.0], [-5.438, 6.66, 0.0], [0.0, 0.0, 25.569]], "atoms": "C 0.00 0.00 0.00; Ir 0.00 1.06 -1.73; Ir 1.40 -1.22 -0.93; Ir -1.40 -1.22 -0.93; Ir 1.36 -0.04 1.57; Ir -1.36 -0.04 1.57; Ir 0.00 -2.37 1.04; Ir 1.40 2.26 0.17; Ir -1.40 2.27 0.17; Ir 0.00 2.17 2.49; Ir 2.74 1.02 -1.76; Ir -2.74 1.02 -1.76; Ir 0.00 -1.24 -3.28; Ir 2.74 -2.31 1.03; Ir -2.74 -2.31 1.03; Ir 0.00 -0.07 4.04; Ir 1.36 3.25 -2.40; Ir 2.72 2.14 2.49; Ir -1.36 3.25 -2.40; Ir -2.72 2.14 2.49; Ir -1.36 -2.29 3.34; Ir 1.36 -2.29 3.34; Ir 4.08 -1.16 -0.92; Ir -4.08 -1.16 -0.92; Ir -4.06 -0.06 1.65; Ir 4.06 -0.06 1.65; Ir 2.72 -1.22 -3.23; Ir -2.72 -1.22 -3.23; Ir -1.36 -3.43 -2.40; Ir 1.36 -3.43 -2.41; Ir -1.36 1.01 -4.07; Ir 1.36 1.01 -4.07; Ir 0.00 4.40 1.02; Ir 1.36 -4.48 0.18; Ir -1.36 -4.48 0.18; Ir -2.71 -0.08 4.04; Ir 2.71 -0.08 4.04; Ir 0.00 -4.55 2.49; Ir -1.36 2.13 4.85; Ir 1.36 2.13 4.85; Ir -1.36 4.37 3.35; Ir 1.36 4.37 3.35; Ir 0.00 3.23 -4.78; Ir -4.08 1.01 -4.08; Ir 4.08 1.01 -4.08; Ir -1.36 -1.22 -5.60; Ir 1.36 -1.22 -5.60; Ir 0.00 -3.44 -4.79; Ir 0.00 -5.65 -1.74; Ir 0.00 -2.32 5.67; Ir 0.00 5.45 -3.23; Ir -2.72 3.23 -4.78; Ir 2.72 3.23 -4.78; Ir 0.00 1.00 -6.41; Ir -1.36 -0.08 6.38; Ir 1.36 -0.08 6.38; Ir -2.72 -2.32 5.67; Ir 2.72 -2.32 5.68; Ir -1.36 -4.53 4.85; Ir 1.36 -4.53 4.85; Ir -4.08 -1.22 -5.60; Ir 4.08 -1.22 -5.60; Ir -2.72 1.00 -6.42; Ir 2.72 1.00 -6.42; Ir 0.00 4.34 5.68; Ir 0.00 2.13 7.20; Ir -4.08 -0.08 6.39; Ir 4.08 -0.08 6.39; Ir 0.00 6.58 4.04; Ir -1.36 3.23 -7.13; Ir 1.36 3.23 -7.13; Ir -2.72 2.13 7.20; Ir 2.72 2.13 7.20; Ir -1.36 -3.43 -7.13; Ir 1.36 -3.43 -7.13; Ir 0.00 -1.21 -7.95; Ir 1.36 -2.32 8.02; Ir -1.36 -2.32 8.02; Ir -2.72 -1.21 -7.95; Ir 2.72 -1.21 -7.95; Ir 0.00 -4.53 7.20; Ir 0.00 -5.66 -6.41; Ir 0.00 -0.11 8.72; Ir -1.36 1.00 -8.77; Ir 1.36 1.00 -8.77; Ir -2.71 -0.11 8.72; Ir 2.72 -0.11 8.72; Ir -1.36 4.34 8.03; Ir 1.36 4.34 8.03; Ir 0.00 5.44 -7.95; Ir -4.08 1.00 -8.77; Ir 4.08 1.00 -8.77; Ir -1.36 2.12 9.58; Ir 1.36 2.12 9.57; Ir 0.00 3.21 -9.46; Ir 0.00 -3.44 -9.46; Ir -2.72 3.22 -9.46; Ir 2.72 3.22 -9.46; Ir -1.35 -1.21 -10.32; Ir 1.36 -1.21 -10.32; Ir 0.00 -2.34 10.41; Ir -1.36 -4.54 9.57; Ir 1.36 -4.54 9.57; Ir 0.00 6.55 8.71; Ir -2.72 -2.34 10.41; Ir 2.72 -2.34 10.41; Ir -1.36 -0.11 11.04; Ir 1.36 -0.11 11.04; Ir -4.07 -1.21 -10.32; Ir 4.08 -1.21 -10.32; Ir 0.00 0.99 -11.15; Ir 0.00 4.32 10.41; Ir -2.72 0.99 -11.15; Ir 2.72 0.99 -11.15; Ir -4.07 -0.11 11.04; Ir 4.08 -0.11 11.04; Ir 0.00 2.06 11.87; Ir -1.36 3.22 -11.78; Ir 1.36 3.22 -11.78; Ir -1.36 -3.44 -11.78; Ir 1.36 -3.44 -11.78; Ir -2.72 2.06 11.87; Ir 2.72 2.06 11.87; Ir 0.00 -5.67 -11.15; Ir 0.00 -1.27 -12.62; Ir 0.00 -4.60 11.87; Ir -2.72 -1.27 -12.62; Ir 2.72 -1.27 -12.62; Ir 0.00 5.39 -12.62"}, "run_times": ["relaxations with the learned potential PET-MAD, which propose the guest's sites, 3 runs (108 to 128 atoms): 80 to 272 s each on 16 vCPUs (AMD EPYC).", "r²SCAN relaxation, 4 runs (108 to 109 atoms): 135 to 255 s each on 8 vCPUs (AMD EPYC).", "r²SCAN single point, with a search for lower electronic states, in the DFT code, 7 runs (108 to 129 atoms): 302 to 1,769 s each on 16 vCPUs (AMD EPYC).", "r²SCAN single point, with a search for lower electronic states, in the DFT code, 5 runs (108 to 129 atoms): 42 to 77 s each on one H200.", "PBEsol stresses of the perfect crystal, for its lattice, in the DFT code (1 atoms): 5 s on 16 vCPUs (AMD EPYC).", "PBEsol single point, with a search for lower electronic states, in the DFT code (109 atoms): 22 s on one H100.", "PBEsol single point, with a search for lower electronic states, in the DFT code, 5 runs (108 to 129 atoms): 19 to 38 s each on one H200.", "RPBE stresses of the perfect crystal, for its lattice, in the DFT code (1 atoms): 5 s on 16 vCPUs (AMD EPYC).", "RPBE single point, with a search for lower electronic states, in the DFT code, 6 runs (108 to 129 atoms): 21 to 31 s each on one H200.", "r²SCAN relaxation, 5 runs (128 to 129 atoms): 15 to 22 s each on one H200.", "r²SCAN relaxation, 8 runs (128 to 129 atoms): 304 to 459 s each on 16 vCPUs (AMD EPYC, Intel Xeon)."]}